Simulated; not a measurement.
{"series": "Adsorption of the fluorocarbons on Ir(111), with a quarter layer of O in fcc hollows (2×2)", "what_changes": "the carbon frame", "about": "These values are gathered from the members' own records, and the series may have further members that aren't given here. A pair of members is compared in the methods that have both. The methods disagree on it if two put it in opposite orders, each by more than any stated margin, and it's otherwise too close to tell if one is within that margin. Signs are counted likewise. A percentage is null where the mean size is within the margin. Agreement between methods doesn't show that they're right.", "quantities": [{"quantity": "adsorption energy, in eV", "methods_and_checks": ["Plane-wave PAW DFT, with one adsorbate in a periodic slab's cell. A learned potential proposed the poses, r²SCAN+rVV10 relaxed the best, and the other functionals took its lowest structure, which they relaxed again on metals and left as it was elsewhere, so another form may be lower in them. Each value is for the lowest structure found in which the adsorbate stays whole, counted from the clean slab and the free adsorbate, and is negative for binding. A member that reacted in every start, or in effect in its lowest structure, is missing. Reactions weren't searched for and no barrier was calculated, so a member with no remark on a lower product may be only metastable too. Members can also differ in their cell, as each one's coverage shows, and unlike surfaces in their slab's thickness and in how fully they're ended."], "members": [{"member": "CF4", "note": "1.0 per nm²; no bond to the surface; its class is unchecked against measurements", "r²SCAN+rVV10": -0.3, "rev-vdW-DF2": -0.19, "vdW-DF2": -0.21}, {"member": "C4F6", "note": "1.0 per nm²; C bonded to the surface's O at 1.29 Å, with 2 Ir–O bonds of the slab opened; the search also met a lower product of a reaction, at -3.57 eV in r²SCAN+rVV10; its class is unchecked against measurements", "r²SCAN+rVV10": -3.0, "rev-vdW-DF2": -2.36}, {"member": "C4F8", "note": "1.0 per nm²; no bond to the surface; its class is unchecked against measurements", "r²SCAN+rVV10": -0.5, "rev-vdW-DF2": -0.32, "vdW-DF2": -0.37}], "agreement": {"margin": 0.05, "all methods": {"on_each_member's_sign": {"agree": 3, "disagree": 0}, "on_each_pair's_order": {"agree": 3, "disagree": 0}}, "rev-vdW-DF2 against r²SCAN+rVV10": {"on_each_member's_sign": {"agree": 3, "disagree": 0}, "on_each_pair's_order": {"agree": 3, "disagree": 0}, "mean_difference": 0.31, "mean_absolute_difference_as_percent_of_the_mean_size": 24.5, "mean_absolute_difference_in_changes_between_members_as_percent_of_their_mean_size": 19.6}, "vdW-DF2 against r²SCAN+rVV10": {"on_each_member's_sign": {"agree": 2, "disagree": 0}, "on_each_pair's_order": {"agree": 1, "disagree": 0}, "mean_difference": 0.11, "mean_absolute_difference_as_percent_of_the_mean_size": 27.5, "mean_absolute_difference_in_changes_between_members_as_percent_of_their_mean_size": 20.0}}}]}